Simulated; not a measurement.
{"reaction": "Hf(MeCp)2(CH3)2 + cyclo[OSiH2OSiH2OSiH2] → Hf(OSiH2OSiH2OSiH2CH3)(MeCp)2(CH3)", "site": "cyclo[OSiH2OSiH2OSiH2] stands for a siloxane ring of three Si. The surface is silica.", "what": "Exchange, which opens the ring. It breaks Hf–C and Si–O, and makes Hf–O and Si–C.", "abbreviations": {"MeCp": "methylcyclopentadienyl, C6H7"}, "about": "In area-selective deposition, unwanted growth often starts at a few sites or flaws of the surface that should stay bare. This is one first reaction at such a site, of a precursor, a fragment of one, an inhibitor, a co-reactant or a by-product. The second reactant is a small molecule that stands for one site of a surface, and its other groups only cap the bonds that would go on into the solid. It's free in the gas, so it lacks the solid's stiffness, crowding and neighbouring sites, and a cap that bends round and binds can set a value or a trend. Each molecule is taken as a monomer, though some dimerise, as many of Al's do. The entropies and rates are those of two free molecules, so they don't give a chance of sticking to a surface. The reaction was listed by rule, so the same pair may react faster in another way, and its molecules may never have been made. A complex may be held by a cap, and needn't be the lowest. Formulas show which atoms were joined at the start, and no multiple bonds.", "method": {"program": "PySCF 2.15.1, in Gaussian basis sets with density fitting. Elements beyond Kr have scalar-relativistic core potentials, and lighter ones no relativity.", "search": "The learned potential OrbMol-v2 searched each molecule's shapes, conformers and spins. It sought the path from random guesses with the bonds half made, and by drawing the free molecules together, and followed each saddle down on both sides. Isomers of one complex are taken to interconvert freely.", "structures": "The lowest few forms of each molecule and the lowest path's saddles were relaxed in ωB97X-D3(BJ), in def2-TZVP with def2-SVP on C and H. So were that path's intermediates, and the reactants' complex and the deepest one where the potential binds them by over 34 kJ/mol, in one whole spin. That functional also gave the harmonic vibrations (by finite differences), the dipoles, the Mayer bond orders and the Hirshfeld charges, whose free atoms are spherical, spin-restricted Hartree–Fock ones.", "energies": "Single points on those structures in def2-TZVPD, with no counterpoise correction. ωB97M-V is the main method, and each molecule has the spin that is lowest in it. Open shells are unrestricted, and so is a singlet saddle, pair's complex or molecule with a partly filled d shell, where ωB97X-D3(BJ) finds that lower. Those states were tested for stability only in that functional, from which the others start. The d⁰ molecules of Cr, Ru and Os were tested too, unless a doubt says otherwise, but are taken as open shells only where all four functionals prefer that by 8 kJ/mol or more, since exact exchange favours it. Other singlet molecules are restricted and untested. r²SCAN has no exact exchange, and usually puts barriers too low. Spin–orbit coupling is left out, but for the levels of free O, OH and halogen atoms, which are from separate first-order PBE0 runs in our DFT code.", "thermal_terms": "Ideal gases at 1 bar, of rigid rotors with unscaled harmonic vibrations, each in one conformer. The entropy of modes under about 100 cm⁻¹ is damped by Grimme's formula. All the methods share these terms.", "rates": "Transition-state theory from the free reactants over each saddle, with Eckart's tunnelling. That is in series with their meeting, as hard spheres 5 Å across, and with the products' parting, by detailed balance with such a meeting (or for a single product, with its falling apart at kT/h). They're forward rates, in the limit of high pressure, with any complex in a steady state. An error of 10 kJ/mol changes one eightfold at 300 °C. The shared entropies' error can be tenfold too, and isn't in the spread."}, "known_errors": ["Against measurements on small molecules, ωB97M-V missed three of our five marks. Its reaction enthalpies are off by 7 kJ/mol on average (8%) in 27 cases with no transition metal, which passed, and by 20 (24%) in 14 with one, which missed. Its 16 rates of abstraction are off threefold on average, which passed. Its 12 other rates are off twentyfold, and their changes between like cases by 106%, which missed. The worst are its only two of transition metals: Ti(NMe2)4 with NH3 is ten million times too slow, for no known reason, and Fe(CO)4 with H2, which changes spin, 20,000 times too fast. Its 20 activation energies are off by 7 kJ/mol (42%), which missed. In that order CCSD(T), which lacks that Ti case, is off by 6%, 16%, elevenfold, eightfold and 21%. Four more cases have no calculated rate. Nearly all the rates are of silanes and germanes, and none is of Mo, W, Ru, Rh or Ir, nor of an exchange between centres, a silylation, an addition to an oxo or a transfer of O.", "In 47 random cases with a rate, most of them small, a separate search from other random starts gave one over ten times higher in 1 (2%), by 300,000 times, and over ten times lower in 2.", "DFT refines only the potential's lowest saddle for a stage, unless that fails. ", "No site's model was checked against a measurement on a surface. So a small difference between two sites may be chance."], "molecules": {"Hf(MeCp)2(CH3)2": {"spin": "singlet", "reacting_bonds": ["Hf–C 2.26 Å, order 1.08"], "charges_e": ["Hf +0.53"], "dipole_D": 1.94, "symmetry_number": 2}, "cyclo[OSiH2OSiH2OSiH2]": {"spin": "singlet", "reacting_bonds": ["Si–O 1.64 Å, order 1.11"], "charges_e": ["Si +0.51"], "dipole_D": 0.0, "symmetry_number": 6}, "Hf(OSiH2OSiH2OSiH2CH3)(MeCp)2(CH3)": {"spin": "singlet", "reacting_bonds": ["Hf–O 1.98 Å, order 0.90", "Si–C 1.86 Å, order 1.14"], "charges_e": ["Hf +0.58", "Si +0.42"], "dipole_D": 2.88, "symmetry_number": 1}}, "the_parted_bond_in_the_product": "Hf–C 5.37 Å, order 0.00", "reaction_enthalpy_at_298_K_kJ_mol": {"ωB97M-V": -112.6, "PW6B95-D3(BJ)": -115.7, "PBE0-D3(BJ)": -117.4, "r²SCAN-D4": -113.5, "range": "4.8 kJ/mol, 4% of their mean size", "signs": "agree"}, "of_which_zero_point_kJ_mol": 4.1, "reaction_entropy_at_298_K_J_mol_K": -157.5, "ωB97M-V_reaction_free_energy_at_1_bar_kJ_mol": {"100 °C": -52.3, "200 °C": -34.4, "300 °C": -16.4, "400 °C": 1.6}, "paths": [{"whole_spin": "singlet", "tries": 256, "path": "The lowest found. A lower one may exist.", "stages": [{"imaginary_mode_cm-1": "114i", "enthalpy_over_the_free_reactants_at_298_K_kJ_mol": {"ωB97M-V": 64.7, "PW6B95-D3(BJ)": 46.2, "PBE0-D3(BJ)": 66.2, "r²SCAN-D4": 76.6, "range": "30.4 kJ/mol, 48% of their mean size", "signs": "agree"}, "of_which_zero_point_kJ_mol": 16.9, "entropy_at_298_K_J_mol_K": -227.8, "parting": ["Hf–C 2.51 Å, order 0.64", "Si–O 1.70 Å, order 0.82"], "forming": ["Hf–O 2.30 Å, order 0.24", "Si–C 2.36 Å, order 0.44"], "charge_on_the_first_reactants_atoms_e": 0.12, "structure_Å": "Hf 0.00 0.00 0.00; C -1.30 -0.89 1.72; H -2.16 -0.22 1.87; H -0.78 -0.97 2.69; H -1.77 -1.88 1.54; C 2.05 -0.32 -1.41; H 1.92 -0.96 -2.30; H 1.73 0.69 -1.73; H 3.13 -0.18 -1.28; C 1.81 0.24 3.08; H 1.50 0.60 4.07; H 2.91 0.26 3.03; H 1.50 -0.82 3.01; C 1.20 1.08 1.99; C 1.83 1.55 0.82; H 2.86 1.34 0.53; C 0.90 2.31 0.07; H 1.10 2.81 -0.88; C -0.31 2.35 0.81; H -1.22 2.88 0.52; C -0.12 1.60 1.98; H -0.87 1.45 2.76; C -0.53 -2.54 -2.49; H 0.52 -2.72 -2.19; H -0.57 -2.59 -3.59; H -1.13 -3.37 -2.09; C -1.04 -1.21 -2.01; C -2.07 -1.00 -1.06; H -2.60 -1.78 -0.52; C -2.27 0.40 -0.91; H -2.99 0.87 -0.25; C -1.40 1.06 -1.81; H -1.32 2.13 -1.96; C -0.64 0.07 -2.47; H 0.12 0.26 -3.23; O 1.05 -4.73 0.68; Si 0.13 -3.42 1.07; H -1.15 -3.60 0.36; H 0.00 -3.34 2.53; O 0.91 -2.06 0.49; Si 2.58 -1.96 0.19; H 3.31 -0.87 0.87; H 3.01 -2.56 -1.09; O 3.08 -3.21 1.23; Si 2.67 -4.77 1.04; H 3.37 -5.41 -0.10; H 2.90 -5.52 2.29"}]}], "rates": {"°C": [100, 200, 300, 400], "log10_rate_constant_cm3_per_molecule_and_s": {"ωB97M-V": [-27.4, -25.3, -23.9, -22.9], "PW6B95-D3(BJ)": [-24.8, -23.2, -22.2, -21.4], "PBE0-D3(BJ)": [-27.6, -25.4, -24.0, -23.0], "r²SCAN-D4": [-29.0, -26.6, -25.0, -23.8], "range": [4.2, 3.4, 2.8, 2.4]}, "ωB97M-V_log10_chance_per_collision": [-17.7, -15.7, -14.3, -13.3], "ωB97M-V_limited_at_300_°C_by": "a saddle", "ωB97M-V_tunnelling_factor_at_the_highest_saddle": [1.0, 1.0, 1.0, 1.0]}, "run_times": ["search over shapes, conformers and spins, with the learned potential OrbMol-v2, 2 runs (35 to 47 atoms): 327 to 804 s each on 16 vCPUs (AMD EPYC).", "ωB97X-D3(BJ) relaxations and vibrations, and single points in four functionals, in PySCF (35 atoms): 4,568 s on 16 vCPUs (AMD EPYC).", "search over shapes, conformers and spins, with the learned potential OrbMol-v2 (12 atoms): 23 s on 4 vCPUs (Intel Xeon).", "ωB97X-D3(BJ) relaxations and vibrations, and single points in four functionals, in PySCF (12 atoms): 376 s on 8 vCPUs (AMD EPYC).", "ωB97X-D3(BJ) relaxations and vibrations, and single points in four functionals, in PySCF (47 atoms): 18,376 s on 32 vCPUs (AMD EPYC).", "search for a reaction's path, with the learned potential OrbMol-v2 (47 atoms): 5,450 s on 16 vCPUs (AMD EPYC).", "ωB97X-D3(BJ) saddle search and vibrations, and single points in four functionals, in PySCF (47 atoms): 16,205 s on 32 vCPUs (AMD EPYC).", "search for a reaction's path, with the learned potential OrbMol-v2 (47 atoms): 4,494 s on 32 vCPUs (AMD EPYC)."]}